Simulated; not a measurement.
{"formula": "Mo2N", "space_group": "P6_3/mmc", "property": "pair of antisites", "of": {"defect": "Mo and N on each other's sites", "ends_as": "another defect, in which an exchanged atom lies far from the site that it was given", "charge": 0}, "method": {"name": "r²SCAN supercell, relaxed in a fixed cell", "program": "dft", "known_error": "It wasn't checked against measurement; in our tests larger cells changed it by up to 0.52 eV, and may change it by more where the two atoms aren't neighbours or leave their sites."}, "notes": ["Two nearby atoms of unlike elements, from among Mo and N, were exchanged in a supercell of 72 atoms that repeats every 9.9 Å, and all atoms were relaxed in the fixed cell."], "caution": "Some of these results are doubtful; see the notes after them.", "values": {"energy_to_exchange_two_nearby_atoms_eV": 8.1}, "structure": {"cell": {"a": 2.856, "c": 10.208}, "sites": [["Mo", "4f", "1/3", "2/3", 0.6128], ["N", "2c", "1/3", "2/3", 0.25]], "relaxed_in": "r²SCAN", "starting_structure": "a guess, made by putting other elements into another crystal's structure, and relaxing or resizing it with learned potentials"}, "ground_state": {"method": "r²SCAN", "program": "dft", "energy_above_hull_meV_per_atom": 19, "magnetic_order": "none"}, "notes_on_the_results": {"notes": ["The cheapest pair that stays exchanged is Mo–N (3.58 Å), whose exchange takes 8.10 eV.", "The exchanged N ends 1.2 Å and the exchanged Mo ends 1.1 Å from the site that it was given, so the energy is that of what the swap turns into, and not of a plain pair of antisites. The distances that shorten by 0.4 Å or more, to under 3.6 Å, are 2 Mo–Mo from 2.83 to 2.38 Å, 3 Mo–N from 2.83 to 1.99 Å, 1 Mo–Mo from 3.58 to 2.84 Å, 2 Mo–N from 2.86 to 2.14 Å, 2 Mo–Mo from 4.02 to 3.47 Å, 1 Mo–N from 3.58 to 3.18 Å and 4 more, which may include new bonds. In all, 1 N and 3 Mo move by 0.6 to 1.2 Å.", "A learned potential (PET-OMat) gave DFT its first guess, and found no other low minimum by pushing the atoms around this pair, leaving aside any in which it goes back. Mo–N (2.16 Å) doesn't count, since on relaxing one of the two atoms goes back to its own site. But the exchange of Mo–N (2.16 Å) then leaves another defect, with an atom of N 3.0 Å from the nearest N site. That takes only about 1.3 eV, on the relaxation's k-points and with no further check, so the crystal may disorder more easily than its swap suggests. A further pair was relaxed only with that potential, which puts Mo–N (3.70 Å) higher, though it can misrank them. The relaxation kept any symmetry that the pair has, which may be all that stops its atoms from going back."]}, "run_times": {"this_property": ["The learned potential PET-OMat, relaxations of a supercell with an antisite pair, 2 runs (72 atoms): 18 s (1 defect position) and 33 s (2 defect positions) on 16 vCPUs.", "r²SCAN relaxation in a fixed cell, 3 runs (72 atoms, 3×3×3 k-mesh): from 74 s (9 steps) to 3.4 min (17 steps) on 16 vCPUs (Intel Xeon), summing to 6.0 min.", "r²SCAN single point, 5 runs (72 atoms): from 2.0 min (3×3×3 k-mesh, spin-polarised) to 6.9 min (6×6×6 k-mesh) on 16 vCPUs (Intel Xeon), summing to 17 min.", "r²SCAN single point, 2 runs (6 atoms): 3 s (324 k-points) and 8 s (2,592 k-points) on 4 vCPUs (AMD EPYC).", "Together these used 6.3 vCPU-hours.", "Its runs, timed or not, include those on the perfect crystal."]}}